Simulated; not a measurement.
{"material": "P6₃/mmc Tc(0001) on P6₃/mmc Zr₂N₂S(0001)", "family": "metals on semiconductors and insulators", "design": {"substrate": "Zr2N2S", "film": "Tc", "fit": 1}, "method": "One abrupt interface between two stoichiometric slabs in vacuum, at 0 K, with the film strained to the substrate. Each crystal was relaxed beforehand in r²SCAN+rVV10 in VASP. The learned potential PET-MAD ranked its faces and endings, and with D3 chose the arrangement, and but for a ferromagnet set the film's thinning and inner displacements and each slab's far face, which DFT holds as they are. r²SCAN+rVV10 in our DFT code (PAW, 480 eV, dipole correction) relaxed up to 6 Å on each side of the interface, and the same atoms of each slab alone, for up to three pairs of endings. The values are those of the pair with the highest work of separation less what its two cuts cost in the potential. Band edges are those of the unstrained bulk crystals in HSE06, plus any spin–orbit shift from r²SCAN in VASP, lined up by the atoms' potentials in each slab's middle, and followed to the interface along any field there.", "check_against_measurements": {"summary": "The barriers were compared with published measurements on 249 pairs, whatever face was measured and with a pair's two barriers related by its measured gap, and were 0.45 eV off for electrons and 0.53 for holes (root mean square), with the largest misses on wide gaps. Their differences between two substrates under one metal beat predicting none, though for electrons only narrowly without the gaps of over 5 eV, but those between two metals on one substrate didn't: they were 0.44 eV off against 0.38, though 70% of those measured at 0.2 eV or more had the right sign. The works were compared with those of 62 pairs, mostly from liquid drops on ceramics or glass and then raised by 28% (the median by which the solid metals' calculated surface energies exceed their liquids' measured surface tensions), and were 0.76 J/m² too high on average, most of all on nitrides, SiC and diamond, and their differences were worse than predicting none (1.04 against 0.54 J/m²). The dipole is unchecked. Where two metals' barriers were calculated to differ by 0.65 eV or more, the measured difference was typically a third of that, so a ranking of metals is the calculation's, and may not hold in real contacts. The 25 electron barriers that were calculated at 0.6 eV or less, with 1.5 eV or more for holes, were 0.5 eV too low on average. About a fifth of the library was added after this comparison: most of its magnets, ordered alloys and semimetals, every crystal of over 24 atoms, and those with Pr, Nd or a noble gas. Eleven electron barriers with those metals, seven of them Cr's, were then 0.77 eV off, or 0.43 without Cr on BN, which was 2.2 eV too low. Three more were stopped unfinished.", "properties": {"electron barrier": {"bar": "missed, with an error in a change of substrate of 0.63 eV, against a bar of 0.40 and 1.31 for predicting no change", "least_change_taken_as_resolved": "0.65 eV"}, "hole barrier": {"bar": "missed, with an error in a change of substrate of 0.80 eV, against a bar of 0.40 and 1.71 for predicting no change", "least_change_taken_as_resolved": "0.8 eV"}}, "failed": {"a barrier's change between two metals on one substrate": "an error of 0.44 eV, against a bar of 0.40 and 0.38 for predicting no change", "work of separation": "an error in a change of 1.04 J/m², against a bar of 0.45 and 0.54 for predicting no change"}}, "known_limit": "Against measurements of liquid metals on crystals with a gap, this method's works of separation did worse than predicting no change. They are those of ideal, clean faces, and can be many times the measured ones, above all on diamond, SiC and nitrides.", "warnings": ["Nothing tests whether the two crystals would react, or whether this interface could be grown. Other faces, endings or oxygen contents can give very different values."], "caution": "Some of these results are doubtful; see the notes after them.", "substrate": {"formula": "Zr2N2S", "space_group": "P6_3/mmc", "lattice_lengths_A": [3.612, 3.612, 12.842], "face": "(0001)", "cells_in_the_ending": 1, "outer_planes_before_relaxing": "N, Zr at 0.4 Å, S at 2.3 Å", "hse06_gap_eV": 1.43, "spin_orbit_coupling_included": true, "bare_ionisation_energy_eV": 5.73, "bare_electron_affinity_eV": 4.3}, "film": {"formula": "Tc", "space_group": "P6_3/mmc", "lattice_lengths_A": [2.733, 2.733, 4.377], "face": "(0001)", "cells_in_the_ending": 1, "outer_planes_before_relaxing": "Tc, Tc at 2.2 Å", "bare_work_function_eV": 4.77}, "fit": "7 cells of Tc(0001) on 4 of Zr₂N₂S(0001), with [1-540] along [11-20], in 45.2 Å² and 122 atoms; the film is strained by −0.1% and −0.1% in the plane and +0.3% along its normal", "values": {"electron_barrier_eV": -0.1, "hole_barrier_eV": 1.53, "work_of_separation_J_per_m2": 2.73, "shortest_distance_across_A": 2.1, "interface_dipole_eV": 0.57}, "standard_errors": {"electron_barrier_eV": 0.2, "hole_barrier_eV": 0.2}, "definitions": {"electron_barrier_eV": "The substrate's conduction edge less the Fermi level.", "hole_barrier_eV": "The Fermi level less the substrate's valence edge.", "work_of_separation_J_per_m2": "The energy to part the interface into two relaxed slabs, with the film still strained.", "shortest_distance_across_A": "The shortest distance between an atom of the substrate and one of the film.", "interface_dipole_eV": "How far joining raises the film's levels against the substrate's, from where a common vacuum level puts them.", "standard_errors": "Rough allowances for tied endings, a field in a slab or charge in r²SCAN's bands. They aren't statistical, and leave out the method's own error."}, "search": ["the learned potential PET-MAD, with D3's dispersion, relaxed 32 placings, and has a work of separation of 3.37 J/m² for this one", "Zr₂N₂S ends, before relaxing and in one cell of its face, in N, Zr at 0.4 Å, S at 2.3 Å", "Tc ends, before relaxing and in one cell of its face, in Tc, Tc at 2.2 Å"], "other_endings": [], "bonding": "shortest distance across 2.10 Å (Tc–N, the film's atom first); contacts within 1.17 times their covalent radii and 0.7 Å of both atoms' shortest: Tc–N 19.9 per nm² at 2.10–2.33 Å, Tc–Zr 11.1 per nm² at 2.67–2.84 Å", "structure": {"cell_A": [[7.223, 0.0, 0.0], [-3.612, 6.256, 0.0], [0.0, 0.0, 50.4]], "symbols": "N Zr S Zr N N Zr S Zr N N Zr S Zr N N Zr S Zr N N Zr S Zr N N Zr S Zr N N Zr S Zr N N Zr S Zr N N Zr S Zr N N Zr S Zr N N Zr S Zr N N Zr S Zr N N Zr S Zr N N Zr S Zr N N Zr S Zr N N Zr S Zr N Tc Tc Tc Tc Tc Tc Tc Tc Tc Tc Tc Tc Tc Tc Tc Tc Tc Tc Tc Tc Tc Tc Tc Tc Tc Tc Tc Tc Tc Tc Tc Tc Tc Tc Tc Tc Tc Tc Tc Tc Tc Tc", "substrate_atoms": 80, "positions_from_the_learned_potential_A": [[1.81, 1.05, 6.81], [0.0, 2.09, 7.34], [0.0, 0.0, 9.22], [-0.0, 2.09, 11.11], [1.81, 1.04, 11.55], [0.0, 2.09, 13.29], [1.81, 1.04, 13.74], [0.0, 0.0, 15.63], [1.81, 1.04, 17.53], [0.0, 2.09, 17.97], [1.81, 1.04, 19.71], [0.0, 2.09, 20.16], [0.0, 0.0, 22.05], [0.0, 2.09, 23.95], [1.81, 1.04, 24.39], [0.01, 2.09, 26.14], [1.8, 1.05, 26.55], [7.19, 0.04, 28.45], [1.75, 0.97, 30.32], [-0.06, 2.0, 30.92], [0.0, 4.18, 6.81], [-1.8, 5.22, 7.34], [-1.81, 3.13, 9.22], [-1.81, 5.21, 11.11], [0.0, 4.17, 11.55], [-1.81, 5.21, 13.29], [0.0, 4.17, 13.74], [-1.81, 3.13, 15.63], [0.0, 4.17, 17.53], [-1.81, 5.21, 17.97], [0.0, 4.17, 19.71], [-1.81, 5.21, 20.16], [-1.81, 3.13, 22.05], [-1.81, 5.21, 23.95], [0.0, 4.17, 24.39], [-1.8, 5.21, 26.15], [0.01, 4.17, 26.54], [5.42, 3.08, 28.46], [0.1, 4.13, 30.34], [-1.69, 5.13, 30.62], [5.42, 1.05, 6.81], [3.61, 2.09, 7.34], [3.61, 0.0, 9.22], [3.61, 2.09, 11.11], [5.42, 1.04, 11.55], [3.61, 2.09, 13.29], [5.42, 1.04, 13.74], [3.61, 0.0, 15.63], [5.42, 1.04, 17.53], [3.61, 2.09, 17.97], [5.42, 1.04, 19.71], [3.61, 2.09, 20.16], [3.61, 0.0, 22.05], [3.61, 2.09, 23.95], [5.42, 1.04, 24.39], [3.6, 2.09, 26.14], [5.41, 1.05, 26.55], [3.64, 0.02, 28.51], [5.28, 1.12, 30.31], [3.38, 2.27, 31.18], [3.61, 4.18, 6.81], [1.81, 5.22, 7.34], [1.81, 3.13, 9.22], [1.8, 5.21, 11.11], [3.61, 4.17, 11.55], [1.81, 5.21, 13.29], [3.61, 4.17, 13.74], [1.81, 3.13, 15.63], [3.61, 4.17, 17.53], [1.81, 5.21, 17.97], [3.61, 4.17, 19.71], [1.81, 5.21, 20.16], [1.81, 3.13, 22.05], [1.81, 5.21, 23.95], [3.61, 4.17, 24.39], [1.81, 5.21, 26.14], [3.61, 4.17, 26.54], [1.82, 3.12, 28.51], [3.72, 4.27, 30.17], [1.97, 5.31, 31.09], [1.23, 4.22, 43.59], [0.71, 5.71, 41.49], [1.23, 4.22, 39.28], [0.71, 5.71, 37.12], [1.24, 4.2, 34.89], [0.78, 5.7, 32.84], [-0.83, 6.01, 43.59], [2.26, 1.25, 41.49], [-0.84, 6.01, 39.28], [2.25, 1.24, 37.13], [-0.84, 5.97, 34.94], [2.32, 1.27, 32.98], [-1.35, 3.33, 43.59], [-1.87, 4.82, 41.49], [-1.35, 3.32, 39.28], [-1.9, 4.82, 37.15], [-1.36, 3.39, 34.92], [-1.81, 4.92, 32.68], [0.71, 1.54, 43.59], [0.2, 3.03, 41.49], [0.71, 1.54, 39.28], [0.2, 3.04, 37.12], [0.68, 1.49, 34.94], [0.11, 2.9, 32.86], [3.81, 5.11, 43.59], [6.9, 0.35, 41.49], [3.81, 5.11, 39.28], [6.9, 0.32, 37.13], [3.78, 5.1, 34.71], [6.86, 0.41, 32.44], [3.29, 2.43, 43.59], [2.78, 3.93, 41.49], [3.29, 2.43, 39.28], [2.78, 3.95, 37.13], [3.31, 2.47, 35.03], [2.66, 3.89, 32.58], [5.36, 0.65, 43.59], [4.84, 2.14, 41.49], [5.35, 0.64, 39.28], [4.87, 2.12, 37.13], [5.38, 0.67, 34.84], [4.74, 2.22, 32.85]], "relaxed_positions_A": [[1.81, 1.05, 6.81], [0.0, 2.09, 7.34], [0.0, 0.0, 9.22], [-0.0, 2.09, 11.11], [1.81, 1.04, 11.55], [0.0, 2.09, 13.29], [1.81, 1.04, 13.74], [0.0, 0.0, 15.63], [1.81, 1.04, 17.53], [0.0, 2.09, 17.97], [1.81, 1.04, 19.71], [0.0, 2.09, 20.16], [0.0, 0.0, 22.05], [0.0, 2.09, 23.95], [1.81, 1.04, 24.39], [0.0, 2.09, 26.14], [1.8, 1.04, 26.56], [7.18, 0.03, 28.46], [1.77, 0.99, 30.33], [-0.06, 1.98, 30.93], [0.0, 4.18, 6.81], [-1.8, 5.22, 7.34], [-1.81, 3.13, 9.22], [-1.81, 5.21, 11.11], [0.0, 4.17, 11.55], [-1.81, 5.21, 13.29], [0.0, 4.17, 13.74], [-1.81, 3.13, 15.63], [0.0, 4.17, 17.53], [-1.81, 5.21, 17.97], [0.0, 4.17, 19.71], [-1.81, 5.21, 20.16], [-1.81, 3.13, 22.05], [-1.81, 5.21, 23.95], [0.0, 4.17, 24.39], [-1.8, 5.21, 26.15], [0.01, 4.17, 26.56], [5.42, 3.08, 28.47], [0.08, 4.13, 30.36], [-1.71, 5.13, 30.61], [5.42, 1.05, 6.81], [3.61, 2.09, 7.34], [3.61, 0.0, 9.22], [3.61, 2.09, 11.11], [5.42, 1.04, 11.55], [3.61, 2.09, 13.29], [5.42, 1.04, 13.74], [3.61, 0.0, 15.63], [5.42, 1.04, 17.53], [3.61, 2.09, 17.97], [5.42, 1.04, 19.71], [3.61, 2.09, 20.16], [3.61, 0.0, 22.05], [3.61, 2.09, 23.95], [5.42, 1.04, 24.39], [3.6, 2.09, 26.14], [5.41, 1.04, 26.56], [3.65, 0.02, 28.5], [5.28, 1.12, 30.33], [3.43, 2.25, 31.24], [3.61, 4.18, 6.81], [1.81, 5.22, 7.34], [1.81, 3.13, 9.22], [1.8, 5.21, 11.11], [3.61, 4.17, 11.55], [1.81, 5.21, 13.29], [3.61, 4.17, 13.74], [1.81, 3.13, 15.63], [3.61, 4.17, 17.53], [1.81, 5.21, 17.97], [3.61, 4.17, 19.71], [1.81, 5.21, 20.16], [1.81, 3.13, 22.05], [1.81, 5.21, 23.95], [3.61, 4.17, 24.39], [1.8, 5.21, 26.14], [3.61, 4.17, 26.55], [1.82, 3.12, 28.53], [3.69, 4.26, 30.22], [1.98, 5.33, 31.15], [1.27, 4.25, 43.6], [0.75, 5.74, 41.49], [1.26, 4.25, 39.29], [0.74, 5.76, 37.15], [1.24, 4.22, 34.89], [0.8, 5.71, 32.88], [-0.8, 6.04, 43.6], [2.3, 1.28, 41.49], [-0.8, 6.04, 39.29], [2.28, 1.28, 37.16], [-0.83, 6.0, 34.96], [2.36, 1.29, 32.95], [-1.31, 3.36, 43.6], [-1.83, 4.85, 41.49], [-1.32, 3.35, 39.29], [-1.85, 4.85, 37.17], [-1.33, 3.4, 34.93], [-1.78, 4.93, 32.69], [0.75, 1.57, 43.6], [0.23, 3.06, 41.49], [0.75, 1.57, 39.29], [0.24, 3.08, 37.15], [0.72, 1.53, 34.9], [0.13, 2.93, 32.85], [3.85, 5.14, 43.6], [6.94, 0.38, 41.49], [3.84, 5.14, 39.29], [6.94, 0.37, 37.19], [3.83, 5.11, 34.76], [6.88, 0.41, 32.49], [3.33, 2.46, 43.6], [2.81, 3.96, 41.49], [3.33, 2.46, 39.29], [2.82, 3.98, 37.15], [3.33, 2.46, 34.99], [2.71, 3.93, 32.69], [5.4, 0.68, 43.6], [4.88, 2.17, 41.49], [5.39, 0.67, 39.29], [4.89, 2.16, 37.16], [5.41, 0.68, 34.87], [4.79, 2.23, 32.9]], "largest_force_eV_per_A": 0.072}, "notes_on_the_results": {"warnings": ["The Fermi level has reached r²SCAN's own conduction band, whose carriers hold it back, so the barriers are less sure. The edges are read just behind the relaxed atoms.", "A negative barrier's size isn't reliable, since the edges were corrected after the charge had settled, and the k-mesh misses the band's extremum. It means that there is little or no barrier, and that the other is about the gap."]}, "run_times": ["structure search with the learned potential PET-MAD and D3 (122 atoms): 174 s on 16 vCPUs (AMD EPYC).", "r²SCAN+rVV10 potentials and edges of a bulk crystal in our DFT code (10 atoms): 8 s on 16 vCPUs (AMD EPYC).", "HSE06 band edges of a bulk crystal in our DFT code (10 atoms): 9 s on 16 vCPUs (AMD EPYC).", "r²SCAN+rVV10 relaxation of a slab in our DFT code, 3 runs (42 to 122 atoms): 90 to 858 s each on 16 vCPUs (AMD EPYC, Intel Xeon).", "r²SCAN+rVV10 single point of a slab in our DFT code (122 atoms): 334 s on 60 vCPUs (AMD EPYC).", "r²SCAN+rVV10 single point of a slab in our DFT code, 2 runs (42 to 80 atoms): 71 to 103 s each on 16 vCPUs (AMD EPYC, Intel Xeon)."]}